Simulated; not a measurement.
{"property": "local vibrational modes of a defect", "host": "rutile TiO₂", "formula": "TiO2", "defect": "an interstitial H", "symbol": "H_i", "charge": "+1", "space_group_of_the_host": "P4_2/mnm", "series": ["Local modes of an interstitial atom in rutile TiO₂", "Local modes of H_i in rutile TiO₂, by charge", "Local modes of H_i(+1) across hosts"], "method": "Every value is calculated by DFT, and not measured, in the plane-wave PAW program VASP 6.6.1, and is in the meta-GGA r²SCAN unless it's under another method's name. The cell has 78 sites, on the lattice of r²SCAN in our DFT code, with one mean-value k-point, a cutoff of 500 eV and the PAW files H_GW, O_GW_new and Ti_sv_GW. Its charge has a uniform background, and its forces no correction for that. Each run began with a rough one in PBEsol, from neutral atoms, whose mismatch in charge can set off a BRMIX warning there. The form and spin that it starts from were the lowest at this charge in HSE06, in a search of many sites, shapes and spins in our DFT code, on an earlier build, in which this charge is stable for some Fermi levels. That leaves out states whose carrier spreads into the host's bands. Such a search misses a lower form in about 4% of cases. r²SCAN relaxed that start, and moved the light atom (H#1) by ±0.02 Å along three axes. The other force constants began as the perfect supercell's in r²SCAN, with guessed springs for new bonds. Those that a local mode needs were then calculated, by further moves along it, until at least 95% of it lay along calculated moves. That analysis is by our own code. To compare methods, the screened hybrid HSE06 and the GGAs PBEsol and RPBE were each set to relax the defect in that cell, and to move it there along the highest of those modes, up to three (only the highest of a degenerate set), allowing for a small change in their shape. All keep that one lattice. Each method's own would change its values. A stretch's anharmonic levels solve Schrödinger's equation on r²SCAN's curve along that mode alone. That leaves out its coupling to bends, rotation and the neighbours' own motion, which matters most for H between two atoms or in a strong hydrogen bond. There is no dispersion term, spin–orbit coupling, temperature or zero-point expansion of the lattice.", "lab_check": "For modes of H, r²SCAN passed a check against 43 measured lines, mostly stretches, in Si, Ge, III–V and II–VI compounds and oxides. Taking the anharmonic fundamental where one is given, it was 3.3% off on average and 12% at worst, and its changes between defects in one host were 15% off, with the right sign in all 61 that were over 3%. Ten of those stretches have only a harmonic value, which was 5% too high on average. With the same anharmonic shifts, HSE06 was about 4% off (mostly too high), PBEsol 6% (mostly too low) and RPBE 3%. Over both H and heavier atoms, 45 isotope shifts were 4.6% off. Most of the measured lines were read in abstracts, reviews and tables, and no mode in a gap of the host's bands was among them.", "known_error": "In 95 defects in oxides, nitrides and other crystals with wide gaps, a cell of about twice this size changed local modes by 0.5% on average and 2.6% at most, but for one that relaxed otherwise. A 2×2×2 k-mesh changed those of about 120 defects by 0.2% on average and 3% at most. Harder PAW files at 950 eV changed 115 defects' modes by 0.5% on average and 7% at most. Moving every atom changed three defects' by at most 0.2%. A mode near a band's edge can count as local in one cell and not in another, and one can be missed if it's weakly localised, above all in a gap, or if it lies mostly on a displaced neighbour. Under 1,000 cm⁻¹ HSE06's values, which come from its forces, are now and then rough. ", "definitions": "A local mode here lies outside the perfect crystal's phonon bands (over 1% above their top, or in a gap and 2.5% clear of them), and has at least 30% of its kinetic energy on the light atoms and their neighbours. The defect's other atoms may have modes of their own, which are given apart, and only where they were calculated and lie over 2% above the bands. The point group is that of the atoms within about 3 Å of the defect, to 0.05 Å. Modes that it makes degenerate are given as one, at their mean, since the cell's shape and its k-points can split them, and can lower the point group too. Wavenumbers are harmonic unless they're called anharmonic, and are for each element's commonest isotope. Whether a mode shows in infrared absorption or Raman scattering isn't calculated. A light atom's force constants and own wavenumbers are with every other atom held, along its three principal axes, and aren't lines of a spectrum. Its quartiles are those of the wavenumbers among which its kinetic energy along that axis is shared once all atoms move. Inside the host's bands these are rough, since they rest mostly on the perfect crystal's force constants, and are no sharp lines. A small v is a vacancy.", "notes": ["In r²SCAN the perfect supercell has unstable modes, down to 63i cm⁻¹, so the host may itself distort about the defect."], "structure_in_r²SCAN": {"shape": "One H lies between the sites, with 1 O at 0.98 Å.", "point_group": "Cs", "atoms_Å": {"H#1": "0.000 0.000 0.000", "O#2": "-0.617 0.758 0.004", "Ti#3": "-2.330 -0.515 0.012", "O#4": "1.036 -1.823 0.007"}, "largest_force_left_eV/Å": 0.007}, "electrons_in_r²SCAN": {"net_spin_μB": 0, "least_gap_within_one_spin_at_the_k_point_eV": 2.59, "energies_of_other_net_spins_above_it_unrelaxed_eV": {"2 μB": 2.58}}, "top_of_the_host's_phonon_bands_in_r²SCAN": "835 cm⁻¹, from the force constants of a perfect cell of 144 sites. Those lack the long-range field of the longest longitudinal optical waves, which may lie higher, or in a gap. Without that field a gap among the optical bands can also close, and a mode in it then isn't listed.", "local_modes": [{"r²SCAN_wavenumber_cm⁻¹": 3527, "degeneracy": 1, "lies": "322% above the host's phonon bands", "motion": "It mainly stretches O#2–H#1.", "shares_of_its_kinetic_energy": {"H#1": 0.94, "O#2": 0.06}, "moves_for_a_longest_of_1": {"H#1": "0.64 -0.77 0.00", "O#2": "-0.04 0.05 0.00"}, "changes_of_bonds_with_those_moves": {"H#1–O#2": 1.06, "H#1–Ti#3": 0.46}, "direction_of_H#1's_move": "90° from the c axis", "isotopes_in_r²SCAN": [{"change": "D in place of H at H#1", "wavenumber_cm⁻¹": 2566, "shift_cm⁻¹": -961.5, "ratio_of_H's_to_D's": 1.375}, {"change": "¹⁸O in place of ¹⁶O at O#2", "wavenumber_cm⁻¹": 3516, "shift_cm⁻¹": -11.2}], "anharmonic_in_r²SCAN": {"fundamental_cm⁻¹": 3322, "change_from_the_harmonic_%": -5.8, "first_overtone_cm⁻¹": 6417, "fundamental_with_D_cm⁻¹": 2459, "ratio_of_H's_to_D's": 1.351, "change_in_O#2–H#1_in_Å_and_energy_in_eV": ["-0.256 2.894", "-0.128 0.492", "0.000 0.000", "0.128 0.262", "0.256 0.782", "0.383 1.313", "0.511 1.738"], "notes": ["Of the terms that are left out, the neighbours' giving way to its mean pull would by itself lower it by roughly 1%."]}, "by_method_cm⁻¹": {"r²SCAN": 3527, "HSE06": 3602, "PBEsol": 3327, "RPBE": 3446}, "methods'_range_as_%_of_their_mean": 7.9}, {"r²SCAN_wavenumber_cm⁻¹": 1052, "degeneracy": 1, "lies": "26% above the host's phonon bands", "motion": "H#1 moves across its bond to O#2: a bend, or wag.", "shares_of_its_kinetic_energy": {"H#1": 0.94, "O#2": 0.03}, "moves_for_a_longest_of_1": {"H#1": "0.77 0.63 0.00"}, "changes_of_bonds_with_those_moves": {"H#1–Ti#3": 0.9}, "direction_of_H#1's_move": "90° from the c axis", "isotopes_in_r²SCAN": [{"change": "D in place of H at H#1", "no_value": "It then mixes with other modes, or no longer counts as local."}, {"change": "¹⁸O in place of ¹⁶O at O#2", "wavenumber_cm⁻¹": 1050, "shift_cm⁻¹": -1.7}], "by_method_cm⁻¹": {"r²SCAN": 1052, "HSE06": 1065, "PBEsol": 1007, "RPBE": 1024}, "methods'_range_as_%_of_their_mean": 5.6}], "light_atoms_in_r²SCAN": [{"atom": "H#1", "neighbours_Å": {"O#2": 0.977, "Ti#3": 2.387}, "angle_between_them_°": 63, "nearest_N_O_or_F_that_it_faces": "O#4, at 2.10 Å from it and 3.06 Å from O#2, with an angle of 170° at the H", "principal_axes": [{"axis": "-0.64 0.77 0.00", "force_constant_eV/Å²": 43.5, "own_wavenumber_cm⁻¹": 3426, "quartiles_cm⁻¹": [3530, 3530, 3530]}, {"axis": "0.77 0.64 0.01", "force_constant_eV/Å²": 3.92, "own_wavenumber_cm⁻¹": 1029, "quartiles_cm⁻¹": [1050, 1050, 1050]}, {"axis": "0.00 -0.01 1.00", "force_constant_eV/Å²": 1.93, "own_wavenumber_cm⁻¹": 722, "quartiles_cm⁻¹": [710, 780, 780]}], "harmonic_zero_point_energy_saved_by_D_meV": 91}], "bonds_by_method_Å": {"H#1–O#2": {"r²SCAN": 0.977, "HSE06": 0.973, "PBEsol": 0.995, "RPBE": 0.983}, "H#1···O#4": {"r²SCAN": 2.097, "HSE06": 2.111, "PBEsol": 2.046, "RPBE": 2.069}}, "host_crystal": {"primitive_cell_Å": ["0.0000 0.0000 2.9532", "4.5962 0.0000 0.0000", "0.0000 4.5962 0.0000"], "supercell_matrices": {"78 sites": [[-1, -2, 0], [3, 0, -1], [0, -1, 2]]}}, "run_times": ["r²SCAN relaxation, force constants and local modes, in VASP, in the small cell (79 atoms): 5,480 s on 16 vCPUs (AMD EPYC).", "HSE06 relaxation and displacements, in VASP, in the small cell (79 atoms): 7,234 s on 32 vCPUs (AMD EPYC).", "PBEsol relaxation and displacements, in VASP, in the small cell (79 atoms): 1,619 s on 16 vCPUs (AMD EPYC).", "RPBE relaxation and displacements, in VASP, in the small cell (79 atoms): 1,773 s on 16 vCPUs (Intel Xeon).", "r²SCAN single point at another spin, in VASP, in the small cell (79 atoms): 718 s on 16 vCPUs (AMD EPYC)."]}